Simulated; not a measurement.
{"formula": "YHfGe", "space_group": "I4/mmm", "property": "Bader charges", "method": {"name": "r²SCAN, with Bader's analysis of the density", "program": "our DFT code", "known_error": "In our tests on over 100 crystals, our DFT code's and VASP's mean charges of an element differed by 0.01 e in the median, and by about 0.3 e at most, in perchlorates, where our DFT code's match a calculation with all the electrons."}, "notes": ["A Bader charge is not an oxidation state: in a salt it's usually smaller, and in an alloy it also counts how the atoms share the space.", "Our own script averages the atoms' charges, and gives any maximum of the density on a bond between two like atoms of a non-metal or metalloid to those atoms.", "Electrons between the atoms, as in an electride, count as an atom's unless the density has a maximum there.", "The values leave out spin–orbit coupling.", "The remaining notes are on the crystal's structure and ground state.", "r²SCAN can give a metal moments that are too large, or that the real one lacks, and can choose the wrong order."], "caution": "The crystal's structure or ground state is in some doubt; see the notes after the results.", "structure": {"cell": {"a": 4.161, "c": 15.794}, "sites": [["Y", "4e", 0, 0, 0.1771], ["Hf", "4c", 0, 0.5, 0], ["Ge", "4e", 0, 0, 0.3736]], "relaxed_in": "r²SCAN", "starting_structure": "a guess, made by putting other elements into a structure that a learned potential had relaxed, and scaling its cell"}, "values": {"mean_charges_e": {"Y": 1.54, "Hf": 0.64, "Ge": -2.17}, "mean_basin_volumes_Å3": {"Y": 17.8, "Hf": 19.1, "Ge": 31.5}}, "ground_state": {"method": "r²SCAN", "program": "our DFT code", "energy_above_hull_meV_per_atom": 56, "magnetic_order": "ferromagnetic"}, "notes_on_the_results": {"notes": ["The remaining notes are on the crystal's structure and ground state.", "Another structure of this formula, one built by analogy with a form of YTiGe, in space group P4/nmm, lies 22 meV per atom below the crystal."]}, "run_times": {"this_property": ["Our DFT code, r²SCAN single point with Bader charges (6 atoms, 784 k-points, spin-polarised): 77 s on 4 vCPUs (Intel Xeon)."]}}